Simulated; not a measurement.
{"reaction": "GeCl4 + SiH(CH3)3 → GeHCl3 + SiCl(CH3)3", "what": "Exchange of ligands in the gas: Cl on Ge changes places with H on the Si of SiH(CH3)3.", "about": "One reaction of two uncharged molecules in the gas. The first is a precursor for atomic layer or chemical vapour deposition, a fragment of one or the product of its earlier exchanges, and the other a co-reactant, etchant, by-product or radical that it may meet. Such reactions run where doses overlap, and are only analogues of those on a surface. The reaction was listed by rule, so the same pair may react faster in another way, and its molecules may never have been made. Each is taken as a monomer, though some, such as BH3 and many of Al's, dimerise. Formulas show which atoms are joined, and no multiple bonds.", "method": {"program": "PySCF 2.15.1, in Gaussian basis sets with density fitting. Elements beyond Kr have scalar-relativistic core potentials, and lighter ones no relativity.", "search": "The learned potential OrbMol-v2 searched each molecule's shapes, conformers and spins. It sought the path from random guesses with the bonds half made, and by drawing the free molecules together, and followed each saddle down on both sides. Isomers of one complex are taken to interconvert freely.", "structures": "The lowest few forms of each molecule and the lowest path's saddles were relaxed in ωB97X-D3(BJ), in def2-TZVP with def2-SVP on C and H. So were that path's intermediates, and the reactants' complex and the deepest one where the potential binds them by over 34 kJ/mol, in one whole spin. That functional also gave the harmonic vibrations (by finite differences), the dipoles, the Mayer bond orders and the Hirshfeld charges, whose free atoms are spherical, spin-restricted Hartree–Fock ones.", "energies": "Single points on those structures in def2-TZVPD, with no counterpoise correction. ωB97M-V is the main method, and each molecule has the spin that is lowest in it. Open shells are unrestricted, and so is a singlet saddle, pair's complex or molecule with a partly filled d shell, where ωB97X-D3(BJ) finds that lower. Those states were tested for stability only in that functional, from which the others start. The d⁰ molecules of Cr, Ru and Os were tested too, unless a doubt says otherwise, but are taken as open shells only where all four functionals prefer that by 8 kJ/mol or more, since exact exchange favours it. Other singlet molecules are restricted and untested. r²SCAN has no exact exchange, and usually puts barriers too low. Spin–orbit coupling is left out, but for the levels of free O, OH and halogen atoms, which are from separate first-order PBE0 runs in our DFT code.", "CCSD(T)": "On restricted Hartree–Fock orbitals with a frozen core, in def2-TZVPP, plus MP2's change on going to def2-QZVPP. It isn't extrapolated to a complete basis. Transition metals' outer s and p shells, and the d shells of Ga to Br and In to I, are correlated in these valence bases with no counterpoise correction, which overbinds their saddles and complexes (by up to 26 kJ/mol, or 39%, in a few tests in MP2).", "thermal_terms": "Ideal gases at 1 bar, of rigid rotors with unscaled harmonic vibrations, each in one conformer. The entropy of modes under about 100 cm⁻¹ is damped by Grimme's formula. All the methods share these terms.", "rates": "Transition-state theory from the free reactants over each saddle, with Eckart's tunnelling. That is in series with their meeting, as hard spheres 5 Å across, and with the products' parting, by detailed balance with such a meeting (or for a single product, with its falling apart at kT/h). They're forward rates, in the limit of high pressure, with any complex in a steady state. An error of 10 kJ/mol changes one eightfold at 300 °C. The shared entropies' error can be tenfold too, and isn't in the spread."}, "known_errors": ["Against measurements on small molecules, ωB97M-V missed three of our five marks. Its reaction enthalpies are off by 7 kJ/mol on average (8%) in 27 cases with no transition metal, which passed, and by 20 (24%) in 14 with one, which missed. Its 16 rates of abstraction are off threefold on average, which passed. Its 12 other rates are off twentyfold, and their changes between like cases by 106%, which missed. The worst are its only two of transition metals: Ti(NMe2)4 with NH3 is ten million times too slow, for no known reason, and Fe(CO)4 with H2, which changes spin, 20,000 times too fast. Its 20 activation energies are off by 7 kJ/mol (42%), which missed. In that order CCSD(T), which lacks that Ti case, is off by 6%, 16%, elevenfold, eightfold and 21%. Four more cases have no calculated rate. Nearly all the rates are of silanes and germanes, and none is of Mo, W, Ru, Rh or Ir, nor of an exchange between centres, a silylation, an addition to an oxo or a transfer of O.", "In 47 random cases with a rate, most of them small, a separate search from other random starts gave one over ten times higher in 1 (2%), by 300,000 times, and over ten times lower in 2.", "DFT refines only the potential's lowest saddle for a stage, unless that fails. "], "molecules": {"GeCl4": {"spin": "singlet", "reacting_bonds": ["Ge–Cl 2.11 Å, order 1.12"], "charges_e": ["Ge +0.42"], "dipole_D": 0.0, "symmetry_number": 12}, "SiH(CH3)3": {"spin": "singlet", "reacting_bonds": ["Si–H 1.49 Å, order 0.94"], "charges_e": ["Si +0.36"], "dipole_D": 0.64, "symmetry_number": 3}, "GeHCl3": {"spin": "singlet", "reacting_bonds": ["Ge–H 1.52 Å, order 0.91"], "charges_e": ["Ge +0.41"], "dipole_D": 1.5, "symmetry_number": 3}, "SiCl(CH3)3": {"spin": "singlet", "reacting_bonds": ["Si–Cl 2.08 Å, order 1.09"], "charges_e": ["Si +0.39"], "dipole_D": 2.32, "symmetry_number": 3}}, "reaction_enthalpy_at_298_K_kJ_mol": {"ωB97M-V": -57.0, "PW6B95-D3(BJ)": -54.7, "PBE0-D3(BJ)": -55.7, "r²SCAN-D4": -55.7, "CCSD(T)": -54.4, "range": "2.6 kJ/mol, 5% of their mean size", "signs": "agree"}, "of_which_zero_point_kJ_mol": 0.7, "reaction_entropy_at_298_K_J_mol_K": 12.4, "ωB97M-V_reaction_free_energy_at_1_bar_kJ_mol": {"100 °C": -61.7, "200 °C": -63.1, "300 °C": -64.5, "400 °C": -65.9}, "paths": [{"whole_spin": "singlet", "tries": 128, "path": "The lowest found. A lower one may exist.", "stages": [{"saddle_between": "the reactants' complex and the products' complex, by descents on the potential, whose saddle is like this one", "imaginary_mode_cm-1": "204i", "enthalpy_over_the_free_reactants_at_298_K_kJ_mol": {"ωB97M-V": 141.6, "PW6B95-D3(BJ)": 134.4, "PBE0-D3(BJ)": 129.8, "r²SCAN-D4": 131.0, "CCSD(T)": 153.2, "range": "23.4 kJ/mol, 17% of their mean size", "signs": "agree"}, "of_which_zero_point_kJ_mol": 2.6, "entropy_at_298_K_J_mol_K": -155.5, "parting": ["Ge–Cl 2.42 Å, order 0.58", "Si–H 1.76 Å, order 0.34"], "forming": ["Ge–H 1.60 Å, order 0.55", "Si–Cl 2.58 Å, order 0.45"], "other_bonds_between_the_two": ["Ge–Si 3.08 Å, order 0.14"], "charge_on_the_first_reactants_atoms_e": -0.24, "structure_Å": "Cl 0.00 0.00 0.00; Ge 1.87 0.95 0.32; Cl 3.54 -0.30 0.73; Cl 1.53 1.71 2.35; Cl 2.36 0.88 -2.05; C 2.73 4.69 -0.14; H 3.30 5.56 -0.51; H 3.09 4.44 0.87; H 1.67 4.97 -0.07; Si 3.01 3.28 -1.35; H 2.06 2.48 -0.09; C 2.27 3.80 -2.96; H 1.18 3.69 -2.93; H 2.50 4.87 -3.13; H 2.65 3.20 -3.80; C 4.77 2.72 -1.24; H 5.42 3.61 -1.13; H 5.07 2.15 -2.12; H 4.93 2.09 -0.35"}]}], "rates": {"°C": [100, 200, 300, 400], "log10_rate_constant_cm3_per_molecule_and_s": {"ωB97M-V": [-34.5, -30.2, -27.4, -25.4], "PW6B95-D3(BJ)": [-33.4, -29.4, -26.7, -24.8], "PBE0-D3(BJ)": [-32.8, -28.9, -26.3, -24.5], "r²SCAN-D4": [-33.0, -29.0, -26.4, -24.6], "CCSD(T)": [-36.1, -31.5, -28.4, -26.3], "range": [3.3, 2.6, 2.1, 1.8]}, "ωB97M-V_log10_chance_per_collision": [-24.9, -20.7, -17.9, -16.0], "ωB97M-V_limited_at_300_°C_by": "a saddle", "ωB97M-V_tunnelling_factor_at_the_highest_saddle": [1.0, 1.0, 1.0, 1.0]}, "run_times": ["search over shapes, conformers and spins, with the learned potential OrbMol-v2, 4 runs (5 to 14 atoms): 13 to 29 s each on 4 vCPUs (AMD EPYC, Intel Xeon).", "ωB97X-D3(BJ) relaxations and vibrations, and single points in four functionals, in PySCF, 3 runs (5 to 14 atoms): 82 to 279 s each on 8 vCPUs (AMD EPYC, Intel Xeon).", "ωB97X-D3(BJ) relaxations and vibrations, and single points in four functionals, in PySCF (14 atoms): 213 s on 4 vCPUs (AMD EPYC).", "search for a reaction's path, with the learned potential OrbMol-v2, 2 runs (19 atoms): 450 to 578 s each on 16 vCPUs (AMD EPYC).", "ωB97X-D3(BJ) saddle search and vibrations, and single points in four functionals, in PySCF (19 atoms): 1,036 s on 16 vCPUs (AMD EPYC).", "CCSD(T) in a triple-zeta basis, and MP2 in that and a quadruple-zeta one, in PySCF (19 atoms): 7,664 s on 32 vCPUs (AMD EPYC).", "CCSD(T) in a triple-zeta basis, and MP2 in that and a quadruple-zeta one, in PySCF, 3 runs (5 to 14 atoms): 159 to 525 s each on 8 vCPUs (AMD EPYC, Intel Xeon).", "CCSD(T) in a triple-zeta basis, and MP2 in that and a quadruple-zeta one, in PySCF (14 atoms): 504 s on 16 vCPUs (AMD EPYC)."]}